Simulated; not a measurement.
{"formula": "Cr2ZrS4", "space_group": "C2/m", "property": "phonon spectrum", "method": {"name": "harmonic phonons by finite displacements in r²SCAN", "program": "The DFT code for the forces and phonopy 4.13 for the interpolation, with our own scripts for the force constants and sums", "known_error": "In our tests on crystals that r²SCAN makes magnetic metals, the highest optical frequency at Γ, without any longitudinal shift, was typically 4% from the measured one and at worst 19% (12 crystals), but it gave a stable ferromagnet (hcp Co) a large imaginary mode in two programs."}, "notes": ["The force constants are from frozen waves at 6 distinct wavevectors, on a superlattice that is at least 7 Å across.", "The electrons are smeared by 0.15 eV, which weakens any anomaly that comes from the Fermi surface.", "On a superlattice under 10 Å across the displacements may be off by 5% or more, since it has few of the long waves on which they rest.", "The sums over the modes are given whether or not the crystal survives to each temperature, and leave out anharmonicity, thermal expansion, the electrons' part and the spins' part.", "The k-points can move a metal's low modes far: in our tests a denser mesh raised one by half in one metal, and made a large imaginary one real in another.", "An instability that the Fermi surface causes between the calculated wavevectors could be missed, as could a weak one to a uniform strain.", "The Debye temperature is that of a Debye spectrum with the same mean frequency, and can lie far from the usual one, which rests on the sound waves.", "The dispersion's lines are in the reciprocal axes of the conventional cell, and run from Γ up to the wave that doubles the primitive cell. A point with * is interpolated, which is least sure for the lowest branches, and can make a real mode imaginary. On a superlattice under 10 Å across, a low mode with * can be off by half or more, as one was in our test of HfVGe.", "Wavevectors q are in the reciprocal axes of the conventional cell.", "The remaining notes are on the crystal's structure and ground state.", "Without a U, r²SCAN can turn an insulating sulfide or selenide with moments into a metal, as r²SCAN did GaV₄S₈ in our tests, though most such metals had no gap in HSE06 either.", "r²SCAN can give a metal moments that are too large, or that the real one lacks, and can choose the wrong order."], "values": {"has_imaginary_modes": false, "highest_frequency_cm-1": 352, "optical_frequencies_at_gamma_cm-1": [117, 136, 159, 169, 183, 189, 223, 233, 240, 251, 270, 272, 296, 300, 305, 314, 327, 352], "frequencies_at_zone_boundary_cm-1": {"q = (1, 0, 1/2)": [58, 73, 112, 129, 136, 142, 154, 174, 204, 227, 232, 238, 257, 258, 272, 296, 297, 309, 310, 332, 344], "q = (0, 0, 1/2)": [65, 82, 91, 123, 134, 140, 164, 168, 200, 221, 224, 229, 254, 258, 264, 296, 298, 306, 308, 333, 350], "q = (1, 0, 0)": [80, 91, 99, 104, 137, 139, 159, 180, 190, 210, 213, 245, 246, 262, 275, 295, 299, 302, 312, 337, 349], "q = (1/2, 1/2, 1/2)": [117, 123, 141, 149, 152, 162, 178, 180, 203, 210, 211, 246, 250, 278, 283, 303, 305, 315, 315, 322, 342], "q = (1/2, 1/2, 0)": [122, 127, 137, 148, 160, 172, 173, 192, 199, 208, 210, 256, 256, 272, 288, 290, 293, 315, 316, 322, 341]}, "dispersion_cm-1": {"(ζ, 0, 0)": {"ζ = 0": [0, 0, 0, 117, 136, 159, 169, 183, 189, 223, 233, 240, 251, 270, 272, 296, 300, 305, 314, 327, 352], "ζ = 1/4*": [24, 25, 40, 116, 136, 154, 170, 182, 190, 220, 233, 241, 251, 270, 271, 295, 301, 304, 314, 328, 352], "ζ = 1/2*": [48, 49, 80, 112, 137, 141, 174, 179, 190, 215, 230, 242, 249, 266, 271, 295, 302, 302, 313, 331, 352], "ζ = 3/4*": [69, 72, 105, 114, 123, 137, 170, 179, 190, 210, 220, 244, 248, 263, 274, 295, 300, 302, 312, 335, 350], "ζ = 1": [80, 91, 99, 104, 137, 139, 159, 180, 190, 210, 213, 245, 246, 262, 275, 295, 299, 302, 312, 337, 349]}, "(0, ζ, 0)": {"ζ = 0": [0, 0, 0, 117, 136, 159, 169, 183, 189, 223, 233, 240, 251, 270, 272, 296, 300, 305, 314, 327, 352], "ζ = 1/4*": [76, 85, 118, 136, 158, 172, 175, 181, 184, 215, 216, 251, 262, 263, 277, 296, 299, 306, 318, 320, 348], "ζ = 1/2*": [126, 127, 133, 147, 167, 171, 178, 185, 201, 202, 213, 253, 258, 274, 284, 291, 294, 313, 317, 323, 342], "ζ = 3/4*": [103, 114, 119, 123, 143, 165, 180, 182, 187, 211, 216, 255, 262, 272, 276, 290, 300, 305, 308, 327, 340], "ζ = 1": [80, 91, 99, 104, 137, 139, 159, 180, 190, 210, 213, 245, 246, 262, 275, 295, 299, 302, 312, 337, 349]}, "(0, 0, ζ)": {"ζ = 0": [0, 0, 0, 117, 136, 159, 169, 183, 189, 223, 233, 240, 251, 270, 272, 296, 300, 305, 314, 327, 352], "ζ = 1/8*": [24, 26, 46, 115, 137, 148, 173, 175, 200, 221, 231, 238, 253, 267, 271, 295, 300, 305, 314, 327, 351], "ζ = 1/4*": [47, 49, 87, 109, 135, 138, 161, 180, 207, 221, 227, 233, 256, 261, 267, 293, 301, 306, 312, 329, 351], "ζ = 3/8*": [62, 68, 101, 112, 139, 140, 150, 180, 203, 222, 224, 230, 256, 258, 265, 294, 300, 306, 309, 332, 350], "ζ = 1/2": [65, 82, 91, 123, 134, 140, 164, 168, 200, 221, 224, 229, 254, 258, 264, 296, 298, 306, 308, 333, 350]}}, "density_of_states": {"bin_width_cm-1": 20, "percent_of_modes": [0, 0, 1, 2, 3, 6, 8, 6, 9, 7, 9, 3, 9, 8, 9, 12, 5, 4]}, "mean_frequency_cm-1": 222, "mean_frequency_by_element_cm-1": {"Cr": 204, "Zr": 152, "S": 248}, "debye_temperature_of_the_mean_frequency_K": 426, "widest_gap_cm-1": 0, "zero_point_energy_meV_per_atom": 41.3, "vibrational_free_energy_meV_per_atom": {"50 K": 41, "100 K": 39, "200 K": 26, "298 K": 3, "600 K": -108, "1000 K": -314}, "vibrational_entropy_J_per_K_mol_atoms": {"50 K": 1.4, "100 K": 6.6, "200 K": 17.9, "298 K": 26.4, "600 K": 42.9, "1000 K": 55.5}, "isochoric_heat_capacity_J_per_K_mol_atoms": {"50 K": 3.8, "100 K": 11.9, "200 K": 20.0, "298 K": 22.5, "600 K": 24.3, "1000 K": 24.7}, "isochoric_specific_heat_at_298_K_J_per_g_K": 0.487, "mean_on_site_force_constant_N_per_m": {"Cr": 144, "Zr": 143, "S": 126}, "rms_displacement_along_one_axis_at_298_K_Å": {"Cr": 0.078, "Zr": 0.076, "S": 0.082}, "rms_displacement_along_one_axis_at_0_K_Å": {"Cr": 0.043, "Zr": 0.038, "S": 0.049}, "rms_displacement_by_axis_at_298_K_Å": {"Cr": {"a": 0.078, "b": 0.079, "c": 0.077}, "Zr": {"a": 0.07, "b": 0.079, "c": 0.081}, "S": {"a": 0.083, "b": 0.081, "c": 0.081}}}, "structure": {"cell": {"a": 13.444, "b": 3.519, "c": 6.187, "beta": 117.25}, "sites": [["Cr", "4i", 0.2605, 0, 0.2734], ["Zr", "2a", 0, 0, 0], ["S", "4i", 0.1336, 0, 0.4577], ["S", "4i", 0.3624, 0, 0.0261]], "relaxed_in": "r²SCAN", "starting_structure": "a guess, made by putting other elements into another crystal's structure, and relaxing or resizing it with learned potentials"}, "ground_state": {"method": "r²SCAN", "program": "dft", "energy_above_hull_meV_per_atom": 47, "magnetic_order": "ferromagnetic"}, "notes_on_the_results": {"notes": ["The zone's boundary is listed only where a wave doubles the cell. The softest mode there has 35% of its kinetic energy on Zr, 34% on S and 31% on Cr.", "The spectrum has no gap wider than 6 cm⁻¹.", "The forces are those of its calculated ferromagnetic order at 0 K."]}, "run_times": {"this_property": ["r²SCAN single point, 65 runs (spin-polarised): from 20 s (7 atoms, 768 k-points) to 4.1 min (14 atoms, 384 k-points) on 16 vCPUs, summing to 2.4 h.", "phonopy, phonon spectrum and thermal properties from given force constants (7 atoms): 2 s on 4 vCPUs (AMD EPYC).", "phonopy, phonon density of states from given force constants (7 atoms): 1 s on 4 vCPUs (AMD EPYC).", "phonopy, phonon dispersion from given force constants (7 atoms): 1 s on 4 vCPUs (AMD EPYC).", "Together these used 38 vCPU-hours."]}}